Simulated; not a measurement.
{"property": "energy of slip along a plane", "host": "PbSe", "host_structure": "rock-salt", "slip": "slip by 1/2[1 -1 0] on (1 1 1)", "series": ["The slip by 1/2[1 -1 0] on (1 1 1) in rock-salt crystals", "Slip in rock-salt PbSe"], "definition": "It's the generalised stacking-fault energy: the excess over the perfect crystal, for each unit of area, as the crystal above a plane slips on that below. Its highest value is the unstable fault energy, and isn't a dislocation's Peierls barrier. On the straight path the atoms and the cell relax only along the normal. Its second half mirrors its first. On the free path they also relax sideways, at right angles to the vector. No atom relaxes along the vector, and the plane keeps its smallest cell, so a lower route may exist.", "method": "r²SCAN, with plane waves and PAW, in a leaning periodic cell of 12 atoms with no vacuum, and one slip plane in its 21 Å. The learned potential PET-MAD mapped 165 shifts, up to 1.5 Å to either side of the straight path. Its lowest route gave the free path's starts. The plane waves faded out smoothly about a cutoff of 450 eV, with Gaussian smearing of 0.05 eV, and energies are taken to zero width. It was relaxed on 6×6×1 (generalised) k-points, and its energy is on 11×11×1 (generalised). The DFT code's search for lower electronic states ran on each final structure, and included magnetic ones. HSE06, PBEsol and LDA repeated the highest points as single points on r²SCAN's structures, at 300, 300 and 300 eV. The structures were scaled by 0.988 for PBEsol and 0.978 for LDA, which brings the pure host to that functional's own volume. HSE06 took the coarser mesh, and its energies add r²SCAN's change from that to the finer one. There is no spin–orbit coupling, and no vibration or temperature. Neighbours are listed out to 3.77 Å, or to 1.22 times the nearest one's distance if that is more.", "known_errors": "The energy of slip hasn't been checked against measurements. Cells half as long again moved six curves' tops by 0.3% on average. A search on a wider grid, with about four times the points, found no lower unbroken path for any of 20 curves drawn at random.", "doubts": ["Some of these results are doubtful; see the notes after them."], "geometry_r2SCAN": {"vector_in_the_printed_cells_ang": [2.184, -3.783, 0.0], "its_length_ang": 4.369, "gap_between_the_atomic_planes_ang": 1.783}, "straight_path": {"highest_energy_mJ_per_m2": {"r2SCAN": 476, "HSE06": 460, "PBEsol": 587, "LDA": 657}, "agreement": "The methods agree on the sign. They span 197, or 36% of their mean size.", "its_share_of_the_vector": 0.5, "steepest_slope_r2SCAN_GPa": 3.69, "curve_r2SCAN": {"share_of_the_vector": [0.062, 0.125, 0.188, 0.25, 0.312, 0.375, 0.438, 0.5], "energy_mJ_per_m2": [45.4, 138, 236, 322, 390, 438, 467, 476], "restoring_stress_GPa": [2.77, 3.56, 3.34, 2.79, 2.1, 1.38, 0.68, 0.0], "expansion_along_the_normal_ang": [0.1, 0.31, 0.54, 0.72, 0.86, 0.97, 1.03, 1.05], "gap_on_the_mesh_eV": [1.3, 1.34, 1.27, 1.2, 1.14, 1.1, 1.08, 0.99], "shortest_distance_across_the_plane_ang": ["Pb–Se 2.99", "Pb–Se 2.95", "Pb–Se 2.94", "Pb–Se 2.93", "Pb–Se 2.93", "Pb–Se 2.94", "Pb–Se 2.94", "Pb–Se 2.95"]}, "at_the_highest_point_r2SCAN": {"on_the_coarser_mesh_mJ_per_m2": 479, "nearest_inequivalent_atoms": [{"element": "Pb", "height_ang": -4.98, "neighbours_ang": "3 Se at 2.960, 3 Se at 3.281", "bader_charge_e": 0.93}, {"element": "Se", "height_ang": -2.88, "neighbours_ang": "3 Pb at 2.962, 3 Pb at 3.281", "bader_charge_e": -0.92}, {"element": "Pb", "height_ang": -1.33, "neighbours_ang": "1 Se at 2.945, 3 Se at 2.962", "bader_charge_e": 0.9}, {"element": "Se", "height_ang": 1.33, "neighbours_ang": "4 Pb at 2.946", "bader_charge_e": -0.92}, {"element": "Pb", "height_ang": 2.86, "neighbours_ang": "3 Se at 2.947, 3 Se at 3.289", "bader_charge_e": 0.94}, {"element": "Se", "height_ang": 4.97, "neighbours_ang": "3 Pb at 2.959, 3 Pb at 3.289", "bader_charge_e": -0.94}], "cell_ang": [[4.369, 0.0, 0.0], [2.184, 3.783, 0.0], [-1.092, 1.892, 22.453]], "atoms_ang": ["Se 4.369 2.522 0.682", "Pb 2.184 1.261 2.232", "Se 2.184 3.783 4.333", "Pb 4.369 2.522 5.883", "Se 2.184 1.261 7.982", "Pb 2.184 3.783 9.535", "Se 3.276 4.414 12.196", "Pb 1.092 3.153 13.722", "Se 3.276 1.892 15.832", "Pb 3.276 4.414 17.380", "Se 1.092 3.153 19.483", "Pb 3.276 1.892 21.033"]}}, "free_path": {"highest_energy_mJ_per_m2": {"r2SCAN": 294, "HSE06": 289, "PBEsol": 331, "LDA": 364}, "agreement": "The methods agree on the sign. They span 75, or 23% of their mean size.", "its_share_of_the_vector": 0.38, "curve_r2SCAN": {"share_of_the_vector": [0.062, 0.125, 0.188, 0.25, 0.312, 0.375, 0.438, 0.5, 0.562, 0.625, 0.688, 0.75, 0.812, 0.875, 0.938], "energy_mJ_per_m2": [42.9, 121, 192, 247, 281, 294, 289, 281, 289, 294, 281, 247, 192, 121, 42.9], "restoring_stress_GPa": [2.47, 2.76, 2.31, 1.62, 0.84, 0.17, -0.34, 0.0, 0.34, -0.17, -0.84, -1.62, -2.31, -2.76, -2.47], "expansion_along_the_normal_ang": [0.09, 0.26, 0.4, 0.5, 0.55, 0.54, 0.5, 0.46, 0.5, 0.54, 0.55, 0.5, 0.4, 0.26, 0.09], "move_to_the_side_ang": [0.07, 0.22, 0.38, 0.54, 0.73, 0.92, 1.12, 1.31, 1.12, 0.92, 0.73, 0.54, 0.38, 0.22, 0.07], "gap_on_the_mesh_eV": [1.29, 1.31, 1.25, 1.21, 1.21, 1.24, 1.28, 1.29, 1.28, 1.24, 1.21, 1.21, 1.25, 1.31, 1.29], "shortest_distance_across_the_plane_ang": ["Pb–Se 3.03", "Pb–Se 3.04", "Pb–Se 3.06", "Pb–Se 3.09", "Pb–Se 3.13", "Pb–Se 3.17", "Pb–Se 3.21", "Pb–Se 3.30", "Pb–Se 3.21", "Pb–Se 3.17", "Pb–Se 3.13", "Pb–Se 3.09", "Pb–Se 3.06", "Pb–Se 3.04", "Pb–Se 3.03"]}, "at_the_highest_point_r2SCAN": {"on_the_coarser_mesh_mJ_per_m2": 296, "nearest_inequivalent_atoms": [{"element": "Pb", "height_ang": -4.76, "neighbours_ang": "2 Se at 2.988, 1 Se at 2.997, 1 Se at 3.214, 2 Se at 3.224", "bader_charge_e": 0.95}, {"element": "Se", "height_ang": -2.76, "neighbours_ang": "2 Pb at 3.003, 1 Pb at 3.027, 1 Pb at 3.214, 2 Pb at 3.224", "bader_charge_e": -0.94}, {"element": "Pb", "height_ang": -1.11, "neighbours_ang": "2 Se at 3.003, 1 Se at 3.027, 1 Se at 3.174, 1 Se at 3.189", "bader_charge_e": 0.93}, {"element": "Se", "height_ang": 1.11, "neighbours_ang": "2 Pb at 2.991, 1 Pb at 3.020, 1 Pb at 3.174, 1 Pb at 3.189", "bader_charge_e": -0.94}, {"element": "Pb", "height_ang": 2.74, "neighbours_ang": "2 Se at 2.991, 1 Se at 3.020, 1 Se at 3.209, 2 Se at 3.231", "bader_charge_e": 0.95}, {"element": "Se", "height_ang": 4.75, "neighbours_ang": "2 Pb at 2.988, 1 Pb at 2.995, 1 Pb at 3.209, 2 Pb at 3.231", "bader_charge_e": -0.95}], "cell_ang": [[4.369, 0.0, 0.0], [2.184, 3.783, 0.0], [1.613, -0.961, 21.943]], "atoms_ang": ["Se 4.405 2.543 0.727", "Pb 2.217 1.280 2.335", "Se 4.406 0.021 4.335", "Pb 4.400 2.540 5.943", "Se 2.223 1.283 7.945", "Pb 4.390 0.013 9.591", "Se 6.017 1.583 11.818", "Pb 3.814 0.310 13.444", "Se 3.830 2.842 15.451", "Pb 6.009 1.578 17.057", "Se 3.833 0.321 19.060", "Pb 3.830 2.842 20.667"]}}, "perfect_crystal_r2SCAN": {"space_group": "Fm-3m (225)", "unstrained_cell_to_which_the_indices_refer": {"a_ang": 6.178, "b_ang": 6.178, "c_ang": 6.178, "alpha": 90.0, "beta": 90.0, "gamma": 90.0}, "bulk_modulus_at_fixed_shape_and_sites_GPa": 52, "unstrained_gap_eV": 0.67, "atoms": [{"element": "Se", "neighbours_ang": "6 Pb at 3.089", "bader_charge_e": -0.96}, {"element": "Pb", "neighbours_ang": "6 Se at 3.089", "bader_charge_e": 0.96}]}, "notes_on_the_results": {"doubts": ["Bonds far from the fault changed by up to 0.13 Å (4%), so the crystal is soft or unstable, and the energy depends on the cell's height."]}, "run_times": ["r²SCAN relaxation of the perfect crystal, in the DFT code (2 atoms): 11 s on 8 vCPUs (AMD EPYC).", "a search of paths of slip on the learned potential PET-MAD (8 atoms): 32 s on 16 vCPUs (AMD EPYC).", "r²SCAN single points of the perfect crystal, in the DFT code (12 atoms): 25 s on 8 vCPUs (AMD EPYC).", "r²SCAN relaxations and single points along a slip, in the DFT code, 3 runs (12 atoms): 117 to 1,830 s each on 16 vCPUs (AMD EPYC 9755, Intel Xeon).", "HSE06 single points on r²SCAN's structures, in the DFT code (12 atoms): 204 s on 16 vCPUs (AMD EPYC 9755).", "PBEsol search for the perfect crystal's volume, in the DFT code (2 atoms): 6 s on 8 vCPUs (AMD EPYC 9755).", "PBEsol single points on r²SCAN's structures, in the DFT code (12 atoms): 121 s on 16 vCPUs (Intel Xeon).", "LDA search for the perfect crystal's volume, in the DFT code (2 atoms): 8 s on 8 vCPUs (AMD EPYC 9755).", "LDA single points on r²SCAN's structures, in the DFT code (12 atoms): 65 s on 16 vCPUs (AMD EPYC 9755)."]}